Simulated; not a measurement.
{"formula": "Co3Be2Ge", "space_group": "P-3m1", "property": "orbital make-up of the electronic states", "method": {"name": "r²SCAN, with Löwdin's projections of the states", "program": "our DFT code", "known_error": "In our tests on 61 crystals, our DFT code and VASP agreed within 0.05 eV on a centre and 1 point on a share nine times in ten, but another choice of orbitals often changes a share by 10 to 60% of itself, and typically moves a centre by 0.1 eV, or by 0.3 for an early metal's d and 0.7 for a metal's p."}, "notes": ["Our DFT code projects the states on free atoms' orbitals, made orthogonal by Löwdin's method, and our own script averages over energy, so counts and shares are approximate.", "A shell's centre is the mean energy of the middle 80% of its filled states, over all its element's atoms, and its marks are the means around their 10% and 90% points. Its count includes its share of the bonds, so a formally empty shell has one too.", "Energies are from the Fermi level, and states are counted down to −12 eV, or −17 for Ge 4s and Ge 4p. A shell may have gaps between its marks, so its centre is a mean and needn't be a level. Weight in a distant band can pull a mark far out, and the centre too.", "Densities of states are of both spins, and are converged to about 5%, except beside narrow peaks and in dips. Those at the Fermi level are averaged over about 0.1 eV, so beside a steep edge they take in its tail.", "The rest of the states lies in shells that aren't named, such as most elements' outer s, or in no orbital, as between the atoms. Most metals' empty p shells aren't projected on, so their neighbours' counts and shares take in part of that weight."], "structure": {"cell": {"a": 3.773, "c": 4.656}, "sites": [["Co", "1a", 0, 0, 0], ["Co", "2d", "1/3", "2/3", 0.3265], ["Be", "2d", "1/3", "2/3", 0.852], ["Ge", "1b", 0, 0, 0.5]], "relaxed_in": "r²SCAN", "starting_structure": "a guess, made by putting other elements into another crystal's structure, and relaxing or resizing it with learned potentials"}, "values": {"filled_shells": {"Co 3d": {"electrons_per_atom": 8.0, "centre_eV": -1.87, "lower_mark_eV": -4.2, "upper_mark_eV": -0.7}, "Ge 4s": {"electrons_per_atom": 1.2, "centre_eV": -10.29, "lower_mark_eV": -12.1, "upper_mark_eV": -6.0}, "Ge 4p": {"electrons_per_atom": 2.8, "centre_eV": -5.08, "lower_mark_eV": -7.6, "upper_mark_eV": -2.4}}, "states_at_the_fermi_level_per_eV_per_atom": 0.25, "mean_states_per_eV_per_atom_in_ranges_from_the_fermi_level": {"−1.5 to 0 eV": 1.31, "−0.3 to 0 eV": 0.29, "0 to 0.3 eV": 0.23, "0 to 1.5 eV": 0.43}, "shares_at_the_fermi_level_percent": {"Co 3d": 80, "Ge 4p": 5, "Ge 4s": 1, "the rest": 15}, "states_at_the_fermi_level_per_eV_per_atom_of_its_element": {"Co 3d": 0.41, "Ge 4s": 0.009, "Ge 4p": 0.071}}, "ground_state": {"method": "r²SCAN", "program": "our DFT code", "energy_above_hull_meV_per_atom": 0, "magnetic_order": "none"}, "notes_on_the_results": {"notes": ["Within 1.5 eV of the Fermi level the density of states, per eV and atom and averaged over about 0.1 eV, is highest (2.13) at −1.10 eV. It stays above half of that from −2.03 to −0.58 eV, which reaches beyond those 1.5 eV. Within 1.5 eV of the Fermi level it is lowest (0.21) at +0.30 eV."]}, "run_times": {"this_property": ["Our DFT code, r²SCAN single point with density of states (6 atoms, 968 k-points, 5,600-point k-mesh for the density of states): 41 s on 4 vCPUs (Intel Xeon)."]}}